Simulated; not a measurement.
{"series": "Paramagnetic pairs with Ga on a site of Si in silicon, at the charge 0", "what_changes": "its partner (a small v is a vacancy)", "about": "These values are gathered from the members' own records, and the series may have further members that aren't given here. A pair of members is compared in the methods that have both. The methods disagree on it if two put it in opposite orders, each by more than any stated margin, and it's otherwise too close to tell if one is within that margin. Signs are counted likewise. A percentage is null where the mean size is within the margin. Agreement between methods doesn't show that they're right.", "quantities": [{"quantity": "the principal hyperfine coupling of ²⁹Si, for the shell and along the axis where it's largest in HSE06, in MHz", "methods_and_checks": ["These are calculated by DFT in VASP, in HSE06, a dielectric-dependent PBE0, r²SCAN and PBEsol, all at HSE06's static structure, with no spin–orbit coupling. Even in the hybrids, a small isotropic part can be off by tens of per cent or more for that reason, as each record's tests on radicals show. Each cell has one k-point. For the same spin density a coupling goes as 1/S. Against measured couplings, HSE06's median error in size was 7% for nuclei other than transition-metal guests' own, which passed our check, and 39% for those, which missed it: d³ and d⁵ ions were too small, and the d⁷ and d⁸ ions of Co, Ni and Cu too large."], "members": [{"member": "Au_Si, S = 1", "note": "another state is close", "HSE06": -72.8, "DD-PBE0": -63.0, "r²SCAN": -71.5, "PBEsol": -55.0}, {"member": "C_i, S = 1/2", "HSE06": -49.1, "DD-PBE0": -49.5, "r²SCAN": -51.9, "PBEsol": -48.2}, {"member": "Co_i, S = 1", "HSE06": -15.2, "DD-PBE0": -21.0, "r²SCAN": -19.3, "PBEsol": -24.2}, {"member": "Cr_i, S = 5/2", "HSE06": 10.3, "DD-PBE0": 9.5, "r²SCAN": 9.68, "PBEsol": 7.41}, {"member": "Fe_i, S = 3/2", "note": "In PBEsol this coupling differs between the one k-point and a mesh by 11% of the larger.", "HSE06": -11.0, "DD-PBE0": -13.0, "r²SCAN": -13.7, "PBEsol": -13.0}, {"member": "Mn_i, S = 2", "note": "In PBEsol this coupling differs between the one k-point and a mesh by 15% of the larger.", "HSE06": 19.7, "DD-PBE0": 15.4, "r²SCAN": 14.6, "PBEsol": 14.5}, {"member": "Ni_i, S = 1/2", "note": "the PAW file's error in its metal's a is large", "HSE06": -33.8, "DD-PBE0": -25.4, "r²SCAN": -34.9, "PBEsol": -20.8}, {"member": "Pt_Si, S = 1/2", "note": "its own record has a further note; the PAW file's error in its metal's a is large. The energy changes little in HSE06 as the spin is shared otherwise among its atoms, so a real centre may share it otherwise, or show an average. In PBEsol this coupling differs between the one k-point and a mesh by 13% of the larger.", "HSE06": -105.0, "DD-PBE0": -89.9, "r²SCAN": -101.0, "PBEsol": -73.7}, {"member": "S_Si, S = 1/2", "note": "its spin is spread widely. In PBEsol this coupling differs between the one k-point and a mesh by 17% of the larger.", "HSE06": -53.9, "DD-PBE0": -48.3, "r²SCAN": -62.7, "PBEsol": -39.2}, {"member": "Se_Si, S = 1/2", "note": "its spin is spread widely. In PBEsol this coupling differs between the one k-point and a mesh by 16% of the larger.", "HSE06": -48.7, "DD-PBE0": -43.0, "r²SCAN": -57.5, "PBEsol": -35.3}, {"member": "Sn_Si, S = 1/2", "note": "its spin is spread widely. In PBEsol this coupling differs between the one k-point and a mesh by 13% of the larger.", "HSE06": -17.3, "DD-PBE0": -14.5, "r²SCAN": -18.5, "PBEsol": -13.0}, {"member": "Te_Si, S = 1/2", "note": "its one k-point may be rough; its spin is spread widely. In PBEsol this coupling differs between the one k-point and a mesh by 21% of the larger.", "HSE06": -25.1}, {"member": "Zn_Si, S = 1/2", "note": "its one k-point may be rough; its own record has a further note; its spin is spread widely. The energy changes little in HSE06 as the spin is shared otherwise among its atoms, so a real centre may share it otherwise, or show an average. In PBEsol this coupling differs between the one k-point and a mesh by 21% of the larger.", "HSE06": -111.0, "DD-PBE0": -84.8, "r²SCAN": -92.3, "PBEsol": -69.0}, {"member": "v_Si, S = 1/2", "HSE06": -417.0, "DD-PBE0": -368.0, "r²SCAN": -438.0, "PBEsol": -314.0}]}]}